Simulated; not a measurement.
{"formula": "Cs6CmS4", "space_group": "P6_3mc", "property": "magnetic ground state among collinear orders", "method": {"name": "r²SCAN+rVV10", "program": "dft", "known_error": "On compounds of Ce, Yb and the actinides in our tests, it told rightly whether a magnet has a net moment or is an antiferromagnet in 29 of 41, and gave moments to 30 of 43 that have no magnetic order."}, "notes": ["The moments are spins alone, and a site's is that within a sphere whose radius is about 0.4 of its atom's shortest bond.", "The values with spin–orbit coupling rest on a further run, with no atom moved and the spins started along c. All the others leave it out.", "Nearly all the compounds of Cm from which the hull is built are copies of like elements' compounds, so a missing competing phase is likelier than usual."], "caution": "Some of these results are doubtful; see the notes after them.", "values": {"magnetic_order": "antiferromagnetic", "kind_of_order_is_decided_in_this_method": true, "net_moment_μB_per_formula_unit": 0.0, "site_moments_μB": {"Cm": [6.63, -6.63]}, "with_spin_orbit": {"sizes_of_spin_moments_μB": {"Cm": 6.45}}, "without_it_on_the_same_k_points": {"sizes_of_spin_moments_μB": {"Cm": 6.63}}, "list_of_orders": [{"order": "the ground state's order (spins opposed in all of the Cm–Cm pairs at 7.66 Å)", "energy_meV_per_magnetic_atom": -44}, {"order": "spins opposed in 1/3 of the Cm–Cm pairs at 7.66 Å", "energy_meV_per_magnetic_atom": -38}, {"order": "spins opposed in half of the Cm–Cm pairs at 7.66 Å", "energy_meV_per_magnetic_atom": -23}, {"order": "parallel spins", "energy_meV_per_magnetic_atom": 0}]}, "structure": {"cell": {"a": 11.149, "c": 8.332}, "sites": [["Cs", "6c", 0.1331, 0.8669, 0], ["Cs", "6c", 0.469, 0.531, 0.3005], ["Cm", "2b", "1/3", "2/3", 0.7047], ["S", "2b", "1/3", "2/3", 0.0229], ["S", "6c", 0.2045, 0.7955, 0.5974]], "relaxed_in": "r²SCAN+rVV10", "starting_structure": "a guess, made by putting other elements into another crystal's structure, with its cell estimated from like compounds, by learned potentials and a fit to DFT's volumes"}, "ground_state": {"method": "r²SCAN+rVV10", "program": "dft", "energy_above_hull_meV_per_atom": 5}, "notes_on_the_results": {"notes": ["By their coarse meshes of k-points, the list's energies can be several meV off.", "Spins are opposed in all of the Cm–Cm pairs at 7.67 Å and in none at 8.33 Å. The spins form alternating (001) layers, 4.2 Å apart. With its spins parallel, the net moment is 7.91 μB per formula unit, which counts the spin outside the spheres too.", "This is the lowest state found from five collinear starts. The list's distances and energies, per Cm, are from rougher runs with fewer k-points, on the structure relaxed from parallel spins. With the two compared states relaxed and with the full k-points, this state lies 45 meV per Cm below parallel spins. The list leaves out further states, from +10.3 up. In the list, the state at 0 is a metal.", "At its size, the gap in r²SCAN+rVV10 is typically 20 to 40% too narrow, by our tests, and can be under half the real one."]}}